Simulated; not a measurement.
{"material": "P4₂/mnm MgF₂(110) on Pnma Ca₃SiO(001)", "family": "junctions of semiconductors and insulators", "design": {"substrate": "Ca3SiO", "film": "MgF2", "fit": 1}, "method": "One abrupt interface between two stoichiometric slabs in vacuum, at 0 K, with the film strained to the substrate. Indices are on the axes of each space group's standard setting. Each crystal was relaxed beforehand in r²SCAN+rVV10 in VASP. The learned potential PET-MAD ranked its faces and endings, and with D3 chose the arrangement, and but for magnetic metals and some other magnets set the film's thinning and inner displacements and each slab's far face, which DFT holds as they are. r²SCAN+rVV10 in our DFT code (PAW, 480 eV, dipole correction) relaxed up to 6 Å on each side of the interface, and the same atoms of each slab alone, for up to three pairs of endings. The values are those of the pair with the highest work of separation less the cost of its two cuts, which is the potential's less what the bare slabs gain in DFT. Band edges are those of the unstrained bulk crystals in HSE06, plus any spin–orbit shift from r²SCAN in VASP, lined up by the atoms' potentials in each slab's middle, and followed to the interface along any field there.", "check_against_measurements": {"summary": "The valence offsets were compared with published measurements on 103 pairs, whatever face was measured, and the conduction offsets on 40, many of them derived from measured gaps. They were 0.91 and 0.93 eV off (root mean square). Half of the valence offsets were within 0.38 eV, but 19 missed by over 1 eV, and the worst by 3.9 eV. Sorted afterwards, those with a face that is said to be made neutral by a partly filled plane, or with a warning of a field, did no better than predicting no change, and those with a gap of over 6 eV were about 1.2 eV off. The work and the dipole are unchecked. About a fifth of the library was added after this comparison: most of its magnets, ordered alloys and semimetals, every crystal of over 24 atoms, and those with Pr, Nd or a noble gas.", "properties": {"valence offset": {"bar": "missed, with a mean error in a change of 0.92 eV, against a bar of 0.35 and 1.76 for predicting no change", "least_change_taken_as_resolved": "0.95 eV"}, "conduction offset": {"bar": "missed, with a mean error in a change of 0.70 eV, against a bar of 0.35 and 1.42 for predicting no change", "least_change_taken_as_resolved": "0.95 eV"}}}, "warnings": ["Nothing tests how far the two crystals would react in time, or whether this interface could be grown. Other faces, endings or oxygen contents can give very different values."], "caution": "Some of these results are doubtful; see the notes after them.", "substrate": {"formula": "Ca3SiO", "space_group": "Pnma", "lattice_lengths_A": [6.632, 9.374, 6.652], "face": "(001)", "cells_in_the_ending": 1, "outer_planes_before_relaxing": "Ca₂, CaSi₂O₂ at 1.7 Å, Ca at 1.9 Å (the cut goes through a plane of Ca₄, and leaves it partly filled, with Ca₂)", "on_the_relaxed_bare_face": "each element's outermost atom lies at a depth of 0.0 Å for Ca, 1.2 Å for O and 1.4 Å for Si", "hse06_gap_eV": 0.55, "r2scan_rvv10_gap_without_spin_orbit_coupling_eV": 0.27, "spin_orbit_coupling_included": false, "bare_ionisation_energy_eV": 1.96, "bare_electron_affinity_eV": 1.41}, "film": {"formula": "MgF2", "space_group": "P4_2/mnm", "lattice_lengths_A": [4.586, 4.586, 3.027], "face": "(110)", "cells_in_the_ending": 1, "outer_planes_before_relaxing": "F, Mg₂F₂ at 1.3 Å, F at 2.6 Å", "on_the_relaxed_bare_face": "each element's outermost atom lies at a depth of 0.0 Å for F and 1.1 Å for Mg", "note": "The lattice lengths are the unstrained crystal's, and the bare levels the strained film's.", "hse06_gap_eV": 9.63, "r2scan_rvv10_gap_without_spin_orbit_coupling_eV": 8.14, "spin_orbit_coupling_included": false, "bare_ionisation_energy_eV": 11.13, "bare_electron_affinity_eV": 1.5}, "fit": "3 cells of MgF₂(110) on 1 of Ca₃SiO(001), with [1-10] along [100], in 62.2 Å² and 178 atoms; the film is strained by +3.2% and +2.2% in the plane and −1.0% along its normal", "values": {"valence_offset_eV": -8.18, "conduction_offset_eV": 0.9, "work_of_separation_J_per_m2": 0.87, "shortest_distance_across_A": 2.33, "interface_dipole_eV": 0.99, "alignment": "straddling (type I), with the lower conduction edge in Ca₃SiO and the higher valence edge in Ca₃SiO"}, "standard_errors": {"work_of_separation_J_per_m2": 0.01, "valence_offset_eV": 0.05, "conduction_offset_eV": 0.05, "interface_dipole_eV": 0.06}, "definitions": {"valence_offset_eV": "The film's valence edge less the substrate's.", "conduction_offset_eV": "The film's conduction edge less the substrate's.", "work_of_separation_J_per_m2": "The energy to part the interface into two relaxed slabs, with the film still strained.", "shortest_distance_across_A": "The shortest distance between an atom of the substrate and one of the film.", "interface_dipole_eV": "How far joining raises the film's levels against the substrate's, from where a common vacuum level puts them.", "standard_errors": "Rough allowances for tied endings, a field in a slab, charge in r²SCAN's bands or a semimetal's gap on the k-mesh. They aren't statistical, and leave out the method's own error."}, "search": ["the learned potential PET-MAD, with D3's dispersion, relaxed 30 placings of 3 pairs of endings, and has a work of separation of 1.11 J/m² for this one", "Ca₃SiO ends, before relaxing and in one cell of its face, in Ca₂, CaSi₂O₂ at 1.7 Å, Ca at 1.9 Å (the cut goes through a plane of Ca₄, and leaves it partly filled, with Ca₂)", "MgF₂ ends, before relaxing and in one cell of its face, in F, Mg₂F₂ at 1.3 Å, F at 2.6 Å"], "other_endings": ["in the same DFT with Ca₃SiO ending in Ca₂, CaSi₂O₂ at 1.6 Å, Ca at 1.8 Å (the cut goes through a plane of Ca₄, and leaves it partly filled, with Ca₂), which ranks 0.00 J/m² behind: valence offset −8.07 eV, conduction offset +1.00 eV, dipole +1.11 eV and work of separation 0.84 J/m², with a bare ionisation energy of 1.95 eV for Ca₃SiO and F–Ca nearest across (its joined cell's furthest atom, of Mg, moved 0.96 Å)", "in the same DFT with Ca₃SiO ending in another arrangement of the same planes, which ranks 0.13 J/m² behind: valence offset −8.25 eV, conduction offset +0.83 eV, dipole +0.99 eV and work of separation 0.74 J/m², with a bare ionisation energy of 1.89 eV for Ca₃SiO and F–Ca nearest across (its joined cell's furthest atom, of Si, moved 0.64 Å)", "another pair of endings ties with the first, in this ranking or in the potential's alone, so its values could have come first"], "bonding": "shortest distance across 2.33 Å (F–Ca, the film's atom first); contacts within 1.17 times their covalent radii and 0.7 Å of both atoms' shortest: F–Ca 11.3 per nm² at 2.33–2.70 Å, Mg–Si 1.6 per nm² at 2.65 Å", "structure": {"cell_A": [[6.632, 0.0, 0.0], [0.0, 9.374, 0.0], [0.0, 0.0, 56.0]], "symbols": "Ca Ca Ca Si O O Si Ca Ca Ca Ca Ca Ca Si O O Si Ca Ca Ca Ca Ca Ca Si O O Si Ca Ca Ca Ca Ca Ca Si O O Si Ca Ca Ca Ca Ca Ca Si O O Si Ca Ca Ca Ca Ca Ca Si O O Si Ca Ca Ca Ca Ca Ca Si O O Si Ca Ca Ca F Mg Mg F F F F Mg Mg F F F F Mg Mg F F F F Mg Mg F F F F Mg Mg F F F F Mg Mg F F F F Mg Mg F F F F Mg Mg F F F F Mg Mg F F F F Mg Mg F F F F Mg Mg F F F F Mg Mg F F F F Mg Mg F F F F Mg Mg F F F F Mg Mg F F F F Mg Mg F F F F Mg Mg F F F F Mg Mg F F F", "substrate_atoms": 70, "positions_from_the_learned_potential_A": [[5.51, 0.0, 6.88], [5.51, 4.69, 6.88], [3.15, 7.03, 7.93], [6.55, 2.34, 8.26], [3.51, 4.71, 8.07], [3.51, 9.35, 8.07], [6.54, 7.03, 8.32], [3.26, 2.34, 8.12], [4.84, 9.24, 9.93], [4.84, 4.82, 9.93], [1.56, 9.33, 9.59], [1.56, 4.73, 9.59], [0.01, 2.34, 11.28], [3.26, 7.03, 11.44], [6.62, 4.68, 11.46], [6.62, 0.01, 11.46], [3.27, 2.34, 11.43], [0.08, 7.03, 11.59], [4.93, 0.16, 13.04], [4.93, 4.53, 13.04], [1.61, 0.16, 13.13], [1.61, 4.53, 13.13], [3.31, 7.03, 14.53], [6.62, 2.34, 14.74], [3.32, 4.69, 14.75], [3.32, 0.0, 14.75], [0.02, 7.03, 14.75], [3.32, 2.34, 14.96], [5.02, 9.22, 16.37], [5.02, 4.84, 16.37], [1.7, 9.22, 16.45], [1.7, 4.84, 16.45], [0.0, 2.34, 17.86], [3.33, 7.03, 18.07], [0.0, 4.69, 18.07], [0.0, 0.0, 18.07], [3.3, 2.34, 18.08], [6.63, 7.03, 18.29], [4.93, 0.16, 19.69], [4.93, 4.53, 19.69], [1.61, 0.16, 19.78], [1.61, 4.53, 19.78], [3.31, 7.03, 21.18], [6.62, 2.34, 21.4], [3.32, 4.69, 21.4], [3.32, 0.0, 21.4], [0.02, 7.03, 21.4], [3.32, 2.34, 21.62], [5.02, 9.22, 23.02], [5.02, 4.84, 23.02], [1.7, 9.22, 23.11], [1.7, 4.84, 23.11], [6.53, 2.35, 24.52], [3.34, 7.04, 24.68], [0.03, 4.68, 24.71], [0.03, 0.01, 24.71], [3.39, 2.35, 24.63], [0.01, 7.03, 25.01], [5.11, 0.13, 26.6], [5.1, 4.56, 26.6], [1.87, 0.25, 26.18], [1.87, 4.45, 26.18], [3.49, 7.03, 28.05], [0.06, 2.35, 28.07], [3.22, 4.68, 27.93], [3.22, 0.02, 27.94], [6.57, 7.04, 28.05], [3.57, 2.34, 28.61], [1.33, 9.3, 29.18], [1.33, 4.77, 29.18], [6.24, 3.93, 49.12], [2.92, 3.93, 47.76], [6.24, 5.49, 48.01], [1.68, 5.49, 47.96], [4.16, 5.49, 47.96], [6.24, 3.93, 46.61], [2.92, 3.93, 45.86], [6.24, 3.93, 44.65], [2.92, 5.49, 44.58], [4.93, 5.49, 44.62], [0.92, 5.49, 44.62], [2.92, 3.93, 43.35], [6.24, 3.93, 42.65], [2.92, 3.93, 41.39], [6.24, 5.49, 41.4], [1.62, 5.5, 41.4], [4.23, 5.49, 41.4], [6.24, 3.93, 40.14], [2.92, 3.93, 39.44], [6.24, 3.93, 38.18], [2.92, 5.49, 38.18], [4.94, 5.5, 38.18], [0.91, 5.49, 38.18], [2.92, 3.93, 36.93], [6.24, 3.93, 36.23], [2.92, 3.94, 35.02], [6.24, 5.52, 34.97], [1.62, 5.5, 34.93], [4.23, 5.51, 34.92], [6.23, 3.95, 33.71], [2.92, 3.99, 33.06], [6.14, 3.87, 31.8], [3.01, 5.49, 31.79], [4.98, 5.46, 31.59], [0.92, 5.37, 31.48], [2.91, 3.81, 30.58], [6.24, 7.06, 49.12], [2.92, 7.06, 47.76], [6.24, 8.62, 48.01], [1.68, 8.62, 47.96], [4.16, 8.62, 47.96], [6.24, 7.05, 46.61], [2.92, 7.05, 45.86], [6.24, 7.06, 44.65], [2.92, 8.62, 44.58], [4.93, 8.62, 44.62], [0.92, 8.62, 44.62], [2.92, 7.06, 43.35], [6.24, 7.05, 42.65], [2.92, 7.06, 41.39], [6.24, 8.62, 41.4], [1.62, 8.62, 41.4], [4.23, 8.61, 41.4], [6.24, 7.06, 40.14], [2.92, 7.05, 39.44], [6.24, 7.06, 38.18], [2.92, 8.62, 38.18], [4.94, 8.62, 38.18], [0.91, 8.61, 38.18], [2.92, 7.06, 36.93], [6.24, 7.05, 36.23], [2.92, 7.05, 35.0], [6.24, 8.59, 34.97], [1.62, 8.6, 34.94], [4.23, 8.6, 34.92], [6.28, 7.05, 33.53], [2.91, 7.05, 32.98], [6.24, 7.05, 31.43], [3.01, 8.62, 31.79], [4.98, 8.65, 31.59], [0.92, 8.73, 31.48], [2.93, 7.06, 30.45], [6.24, 0.81, 49.12], [2.92, 0.81, 47.76], [6.24, 2.37, 48.01], [1.68, 2.37, 47.96], [4.16, 2.37, 47.96], [6.24, 0.81, 46.61], [2.92, 0.8, 45.86], [6.24, 0.81, 44.65], [2.92, 2.37, 44.58], [4.93, 2.37, 44.62], [0.92, 2.37, 44.62], [2.92, 0.81, 43.35], [6.24, 0.81, 42.65], [2.92, 0.81, 41.39], [6.24, 2.37, 41.4], [1.62, 2.37, 41.4], [4.23, 2.36, 41.4], [6.24, 0.81, 40.14], [2.92, 0.81, 39.44], [6.24, 0.81, 38.18], [2.92, 2.37, 38.18], [4.94, 2.37, 38.18], [0.91, 2.36, 38.18], [2.92, 0.81, 36.93], [6.24, 0.81, 36.23], [2.92, 0.79, 35.02], [6.24, 2.37, 35.03], [1.63, 2.37, 34.91], [4.22, 2.37, 34.92], [6.23, 0.79, 33.7], [2.92, 0.75, 33.06], [6.15, 0.86, 31.8], [2.83, 2.37, 31.95], [4.87, 2.37, 31.77], [0.84, 2.37, 31.82], [2.91, 0.93, 30.58]], "relaxed_positions_A": [[5.51, 0.0, 6.88], [5.51, 4.69, 6.88], [3.15, 7.03, 7.93], [6.55, 2.34, 8.26], [3.51, 4.71, 8.07], [3.51, 9.35, 8.07], [6.54, 7.03, 8.32], [3.26, 2.34, 8.12], [4.84, 9.24, 9.93], [4.84, 4.82, 9.93], [1.56, 9.33, 9.59], [1.56, 4.73, 9.59], [0.01, 2.34, 11.28], [3.26, 7.03, 11.44], [6.62, 4.68, 11.46], [6.62, 0.01, 11.46], [3.27, 2.34, 11.43], [0.08, 7.03, 11.59], [4.93, 0.16, 13.04], [4.93, 4.53, 13.04], [1.61, 0.16, 13.13], [1.61, 4.53, 13.13], [3.31, 7.03, 14.53], [6.62, 2.34, 14.74], [3.32, 4.69, 14.75], [3.32, 0.0, 14.75], [0.02, 7.03, 14.75], [3.32, 2.34, 14.96], [5.02, 9.22, 16.37], [5.02, 4.84, 16.37], [1.7, 9.22, 16.45], [1.7, 4.84, 16.45], [0.0, 2.34, 17.86], [3.33, 7.03, 18.07], [0.0, 4.69, 18.07], [0.0, 0.0, 18.07], [3.3, 2.34, 18.08], [6.63, 7.03, 18.29], [4.93, 0.16, 19.69], [4.93, 4.53, 19.69], [1.61, 0.16, 19.78], [1.61, 4.53, 19.78], [3.31, 7.03, 21.18], [6.62, 2.34, 21.4], [3.32, 4.69, 21.4], [3.32, 0.0, 21.4], [0.02, 7.03, 21.4], [3.32, 2.34, 21.62], [5.02, 9.22, 23.02], [5.02, 4.84, 23.02], [1.7, 9.22, 23.11], [1.7, 4.84, 23.11], [6.51, 2.34, 24.48], [3.33, 7.03, 24.72], [0.02, 4.68, 24.73], [0.02, 0.01, 24.73], [3.4, 2.35, 24.64], [0.02, 7.03, 24.97], [5.08, 0.13, 26.59], [5.08, 4.57, 26.59], [1.85, 0.32, 26.19], [1.85, 4.38, 26.19], [3.33, 7.03, 27.83], [0.08, 2.35, 28.04], [3.19, 4.68, 27.93], [3.19, 0.02, 27.93], [6.58, 7.04, 28.05], [3.63, 2.35, 28.61], [1.36, 9.38, 29.24], [1.36, 4.69, 29.24], [6.28, 3.92, 49.28], [2.96, 3.92, 47.93], [6.28, 5.48, 48.17], [1.72, 5.48, 48.12], [4.2, 5.48, 48.12], [6.28, 3.92, 46.77], [2.96, 3.92, 46.02], [6.28, 3.92, 44.81], [2.96, 5.48, 44.74], [4.97, 5.48, 44.78], [0.96, 5.48, 44.79], [2.96, 3.92, 43.51], [6.28, 3.92, 42.81], [2.96, 3.92, 41.56], [6.28, 5.48, 41.56], [1.66, 5.49, 41.56], [4.26, 5.48, 41.56], [6.28, 3.92, 40.3], [2.96, 3.92, 39.6], [6.28, 3.92, 38.34], [2.96, 5.48, 38.35], [4.97, 5.49, 38.35], [0.95, 5.48, 38.35], [2.96, 3.92, 37.09], [6.28, 3.92, 36.39], [2.96, 3.93, 35.14], [6.27, 5.53, 35.09], [1.67, 5.48, 35.1], [4.25, 5.49, 35.11], [6.26, 3.94, 33.87], [3.02, 3.95, 33.17], [6.27, 3.9, 31.96], [3.04, 5.44, 31.87], [5.03, 5.41, 31.61], [1.09, 5.16, 31.51], [3.05, 3.77, 30.62], [6.28, 7.05, 49.28], [2.96, 7.05, 47.93], [6.28, 8.61, 48.17], [1.72, 8.61, 48.12], [4.2, 8.61, 48.12], [6.28, 7.05, 46.77], [2.96, 7.04, 46.02], [6.28, 7.05, 44.81], [2.96, 8.61, 44.74], [4.97, 8.61, 44.78], [0.96, 8.61, 44.79], [2.96, 7.05, 43.51], [6.28, 7.05, 42.81], [2.96, 7.05, 41.56], [6.28, 8.61, 41.56], [1.66, 8.61, 41.56], [4.26, 8.6, 41.56], [6.28, 7.05, 40.3], [2.96, 7.05, 39.6], [6.28, 7.05, 38.34], [2.96, 8.61, 38.35], [4.97, 8.61, 38.35], [0.95, 8.6, 38.35], [2.96, 7.05, 37.09], [6.28, 7.05, 36.39], [2.95, 7.05, 35.1], [6.27, 8.56, 35.09], [1.67, 8.61, 35.1], [4.25, 8.6, 35.11], [6.28, 7.05, 33.87], [2.96, 7.04, 33.07], [5.47, 7.04, 30.46], [3.04, 8.65, 31.87], [5.03, 8.68, 31.61], [1.09, 8.93, 31.52], [3.3, 7.04, 30.52], [6.28, 0.8, 49.28], [2.96, 0.8, 47.93], [6.28, 2.36, 48.17], [1.72, 2.36, 48.12], [4.2, 2.36, 48.12], [6.28, 0.8, 46.77], [2.96, 0.8, 46.02], [6.28, 0.8, 44.81], [2.96, 2.36, 44.74], [4.97, 2.36, 44.78], [0.96, 2.36, 44.79], [2.96, 0.8, 43.51], [6.28, 0.8, 42.81], [2.96, 0.8, 41.56], [6.28, 2.36, 41.56], [1.66, 2.36, 41.56], [4.26, 2.36, 41.56], [6.28, 0.8, 40.3], [2.96, 0.8, 39.6], [6.28, 0.8, 38.34], [2.96, 2.36, 38.35], [4.97, 2.36, 38.35], [0.95, 2.36, 38.35], [2.96, 0.8, 37.09], [6.28, 0.8, 36.39], [2.96, 0.79, 35.14], [6.28, 2.36, 35.16], [1.66, 2.36, 35.09], [4.26, 2.36, 35.12], [6.26, 0.78, 33.87], [3.02, 0.76, 33.17], [6.27, 0.82, 31.96], [2.96, 2.36, 31.99], [5.0, 2.36, 31.94], [0.95, 2.36, 31.98], [3.05, 0.95, 30.62]], "largest_force_eV_per_A": 0.052}, "notes_on_the_results": {"warnings": ["Ca₃SiO's bare levels, and so the dipole, are those of its partly filled plane, and may be far from a real surface's. So may the line-up, where the crystals hardly bond.", "The joined cell has rearranged, moving an atom of Mg in MgF₂ by 1.7 Å, and another search could end elsewhere."]}, "run_times": ["structure search with the learned potential PET-MAD and D3 (178 atoms): 264 s on 16 vCPUs (AMD EPYC).", "r²SCAN+rVV10 potentials and edges of a bulk crystal in our DFT code, 2 runs (6 to 20 atoms): 3 to 6 s each on 16 vCPUs (AMD EPYC).", "HSE06 band edges of a bulk crystal in our DFT code (20 atoms): 9 s on 60 vCPUs (AMD EPYC).", "HSE06 band edges of a bulk crystal in our DFT code (6 atoms): 5 s on 16 vCPUs (Intel Xeon).", "r²SCAN+rVV10 relaxation of a slab in our DFT code, 4 runs (108 to 178 atoms): 47 to 1,066 s each on 16 vCPUs (AMD EPYC).", "r²SCAN+rVV10 single point of a slab in our DFT code, 4 runs (108 to 178 atoms): 42 to 284 s each on 16 vCPUs (AMD EPYC, Intel Xeon).", "r²SCAN+rVV10 relaxation of a slab in our DFT code, 3 runs (70 atoms): 185 to 478 s each on 16 vCPUs (AMD EPYC, Intel Xeon).", "r²SCAN+rVV10 single point of a slab in our DFT code, 3 runs (70 atoms): 87 to 162 s each on 16 vCPUs (AMD EPYC, Intel Xeon)."]}